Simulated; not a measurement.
{"material": "Fm-3m SrO(100) on I4/mmm Ba₂ZrO₄(001)", "family": "junctions of semiconductors and insulators", "design": {"substrate": "Ba2ZrO4", "film": "SrO", "fit": 1}, "method": "One abrupt interface between two stoichiometric slabs in vacuum, at 0 K, with the film strained to the substrate. Indices are on the axes of each space group's standard setting. Each crystal was relaxed beforehand in r²SCAN+rVV10 in VASP. The learned potential PET-MAD ranked its faces and endings, and with D3 chose the arrangement, and but for magnetic metals and some other magnets set the film's thinning and inner displacements and each slab's far face, which DFT holds as they are. r²SCAN+rVV10 in our DFT code (PAW, 480 eV, dipole correction) relaxed up to 6 Å on each side of the interface, and the same atoms of each slab alone, for up to three pairs of endings. The values are those of the pair with the highest work of separation less the cost of its two cuts, which is the potential's less what the bare slabs gain in DFT. Band edges are those of the unstrained bulk crystals in HSE06, plus any spin–orbit shift from r²SCAN in VASP, lined up by the atoms' potentials in each slab's middle, and followed to the interface along any field there.", "check_against_measurements": {"summary": "The valence offsets were compared with published measurements on 103 pairs, whatever face was measured, and the conduction offsets on 40, many of them derived from measured gaps. They were 0.91 and 0.93 eV off (root mean square). Half of the valence offsets were within 0.38 eV, but 19 missed by over 1 eV, and the worst by 3.9 eV. Sorted afterwards, those with a face that is said to be made neutral by a partly filled plane, or with a warning of a field, did no better than predicting no change, and those with a gap of over 6 eV were about 1.2 eV off. The work and the dipole are unchecked. About a fifth of the library was added after this comparison: most of its magnets, ordered alloys and semimetals, every crystal of over 24 atoms, and those with Pr, Nd or a noble gas.", "properties": {"valence offset": {"bar": "missed, with a mean error in a change of 0.92 eV, against a bar of 0.35 and 1.76 for predicting no change", "least_change_taken_as_resolved": "0.95 eV"}, "conduction offset": {"bar": "missed, with a mean error in a change of 0.70 eV, against a bar of 0.35 and 1.42 for predicting no change", "least_change_taken_as_resolved": "0.95 eV"}}}, "known_limit": "Our DFT code often warns that a k-mesh, which is shifted off Γ, lacks the crystal's symmetry. For 107 bulk crystals with that warning, the HSE06 gaps were within 0.1 eV of VASP's. Its effect on the slabs is untested.", "warnings": ["Nothing tests how far the two crystals would react in time, or whether this interface could be grown. Other faces, endings or oxygen contents can give very different values."], "substrate": {"formula": "Ba2ZrO4", "space_group": "I4/mmm", "lattice_lengths_A": [4.182, 4.182, 13.431], "face": "(001)", "cells_in_the_ending": 1, "outer_planes_before_relaxing": "BaO, ZrO₂ at 2.1 Å", "on_the_relaxed_bare_face": "each element's outermost atom lies at a depth of 0.0 Å for O, 0.1 Å for Ba and 2.1 Å for Zr", "hse06_gap_eV": 4.61, "r2scan_rvv10_gap_without_spin_orbit_coupling_eV": 3.61, "spin_orbit_coupling_included": true, "bare_ionisation_energy_eV": 4.72, "bare_electron_affinity_eV": 0.11}, "film": {"formula": "SrO", "space_group": "Fm-3m", "lattice_lengths_A": [5.149, 5.149, 5.149], "face": "(100)", "cells_in_the_ending": 1, "outer_planes_before_relaxing": "SrO, SrO at 2.6 Å", "on_the_relaxed_bare_face": "each element's outermost atom lies at a depth of 0.0 Å for Sr and 0.1 Å for O", "note": "The lattice lengths are the unstrained crystal's, and the bare levels the strained film's.", "hse06_gap_eV": 4.77, "r2scan_rvv10_gap_without_spin_orbit_coupling_eV": 3.75, "spin_orbit_coupling_included": true, "bare_ionisation_energy_eV": 5.05, "bare_electron_affinity_eV": 0.27}, "fit": "5 cells of SrO(100) on 4 of Ba₂ZrO₄(001), with [031] along [010], in 69.9 Å² and 154 atoms; the film is strained by +2.7% and +2.7% in the plane and −1.2% along its normal", "values": {"valence_offset_eV": 0.08, "conduction_offset_eV": 0.25, "work_of_separation_J_per_m2": 0.58, "shortest_distance_across_A": 2.59, "interface_dipole_eV": 0.41, "alignment": "between types I and II, as the two valence edges are nearly level"}, "standard_errors": {}, "definitions": {"valence_offset_eV": "The film's valence edge less the substrate's.", "conduction_offset_eV": "The film's conduction edge less the substrate's.", "work_of_separation_J_per_m2": "The energy to part the interface into two relaxed slabs, with the film still strained.", "shortest_distance_across_A": "The shortest distance between an atom of the substrate and one of the film.", "interface_dipole_eV": "How far joining raises the film's levels against the substrate's, from where a common vacuum level puts them."}, "search": ["the learned potential PET-MAD, with D3's dispersion, relaxed 32 placings, and has a work of separation of 0.62 J/m² for this one", "Ba₂ZrO₄ ends, before relaxing and in one cell of its face, in BaO, ZrO₂ at 2.1 Å", "SrO ends, before relaxing and in one cell of its face, in SrO, SrO at 2.6 Å"], "other_endings": [], "bonding": "shortest distance across 2.59 Å (Sr–O, the film's atom first); contacts within 1.17 times their covalent radii and 0.7 Å of both atoms' shortest: Sr–O 5.7 per nm² at 2.59–2.77 Å, O–Ba 5.7 per nm² at 2.75–3.15 Å, Sr–Ba 4.3 per nm² at 3.20–3.37 Å", "structure": {"cell_A": [[8.363, 0.0, 0.0], [0.0, 8.363, 0.0], [0.0, 0.0, 50.4]], "symbols": "O Ba Zr O O Ba O O Ba Zr O O Ba O O Ba Zr O O Ba O O Ba Zr O O Ba O O Ba Zr O O Ba O O Ba Zr O O Ba O O Ba Zr O O Ba O O Ba Zr O O Ba O O Ba Zr O O Ba O O Ba Zr O O Ba O O Ba Zr O O Ba O O Ba Zr O O Ba O Sr O Sr O Sr O Sr O Sr O Sr O Sr O Sr O Sr O Sr O Sr O Sr O Sr O Sr O Sr O Sr O Sr O Sr O Sr O Sr O Sr O Sr O Sr O Sr O Sr O Sr O Sr O Sr O Sr O Sr O Sr O Sr O Sr O Sr O Sr O", "substrate_atoms": 84, "positions_from_the_learned_potential_A": [[8.35, 0.0, 7.47], [2.09, 2.09, 7.59], [8.36, 0.0, 9.53], [2.09, 8.36, 9.54], [8.36, 2.09, 9.54], [2.09, 2.09, 11.54], [8.36, 0.01, 11.68], [2.09, 2.09, 14.15], [0.0, 0.0, 14.28], [2.09, 2.09, 16.26], [0.0, 2.09, 16.26], [2.09, 0.0, 16.26], [0.0, 0.0, 18.25], [2.09, 2.09, 18.38], [0.16, 0.0, 20.86], [2.12, 2.05, 20.98], [0.01, 0.05, 22.96], [2.14, 8.29, 23.08], [0.05, 2.14, 22.89], [2.01, 2.33, 24.96], [0.16, 0.25, 25.06], [8.35, 4.19, 7.47], [2.09, 6.28, 7.59], [8.36, 4.18, 9.53], [2.09, 4.18, 9.54], [8.36, 6.27, 9.54], [2.09, 6.27, 11.54], [8.36, 4.19, 11.68], [2.09, 6.27, 14.15], [0.0, 4.18, 14.28], [2.09, 6.27, 16.26], [0.0, 6.27, 16.26], [2.09, 4.18, 16.26], [0.0, 4.18, 18.25], [2.09, 6.27, 18.38], [0.0, 4.29, 20.85], [2.12, 6.3, 20.99], [8.31, 4.21, 22.92], [2.05, 4.23, 23.06], [8.33, 6.32, 23.05], [1.73, 6.38, 24.97], [8.24, 4.22, 25.06], [4.17, 0.0, 7.47], [6.28, 2.09, 7.59], [4.18, 0.0, 9.53], [6.27, 8.36, 9.54], [4.18, 2.09, 9.54], [6.27, 2.09, 11.54], [4.18, 0.01, 11.68], [6.27, 2.09, 14.15], [4.18, 0.0, 14.28], [6.27, 2.09, 16.26], [4.18, 2.09, 16.26], [6.27, 0.0, 16.26], [4.18, 0.0, 18.25], [6.27, 2.09, 18.38], [4.19, 8.26, 20.88], [6.22, 2.08, 20.98], [4.21, 8.33, 23.07], [6.33, 0.07, 22.82], [4.12, 2.04, 22.92], [6.38, 2.01, 24.93], [4.64, 8.28, 25.08], [4.17, 4.19, 7.47], [6.28, 6.28, 7.59], [4.18, 4.18, 9.53], [6.27, 4.18, 9.54], [4.18, 6.27, 9.54], [6.27, 6.27, 11.54], [4.18, 4.19, 11.68], [6.27, 6.27, 14.15], [4.18, 4.18, 14.28], [6.27, 6.27, 16.26], [4.18, 6.27, 16.26], [6.27, 4.18, 16.26], [4.18, 4.18, 18.25], [6.27, 6.27, 18.38], [4.12, 4.15, 20.87], [6.23, 6.3, 20.99], [4.14, 4.14, 22.98], [6.24, 4.16, 22.91], [4.22, 6.22, 23.06], [6.05, 5.98, 25.03], [4.25, 3.9, 25.07], [0.91, 1.07, 42.93], [0.07, 6.92, 42.88], [0.07, 6.93, 40.43], [0.9, 1.07, 40.43], [0.91, 1.07, 37.88], [0.07, 6.93, 37.88], [0.07, 6.93, 35.34], [0.91, 1.07, 35.34], [0.91, 1.07, 32.79], [0.07, 6.93, 32.79], [0.04, 6.89, 30.24], [0.84, 1.04, 30.24], [0.79, 0.78, 27.69], [0.35, 6.7, 27.75], [2.58, 6.09, 42.93], [1.74, 3.57, 42.88], [1.75, 3.58, 40.43], [2.58, 6.09, 40.43], [2.58, 6.09, 37.88], [1.75, 3.58, 37.88], [1.75, 3.58, 35.34], [2.58, 6.09, 35.34], [2.58, 6.09, 32.79], [1.75, 3.58, 32.79], [1.74, 3.52, 30.24], [2.6, 6.06, 30.33], [2.71, 6.05, 28.01], [1.84, 3.5, 27.7], [5.93, 7.76, 42.93], [5.09, 5.25, 42.88], [5.09, 5.26, 40.43], [5.92, 7.76, 40.43], [5.93, 7.76, 37.88], [5.09, 5.25, 37.88], [5.09, 5.25, 35.34], [5.93, 7.76, 35.34], [5.93, 7.76, 32.79], [5.09, 5.25, 32.79], [5.19, 5.28, 30.25], [5.89, 7.81, 30.21], [5.58, 7.96, 27.68], [5.21, 5.43, 27.74], [7.6, 4.42, 42.93], [6.76, 1.9, 42.88], [6.77, 1.91, 40.43], [7.59, 4.42, 40.43], [7.6, 4.42, 37.88], [6.76, 1.91, 37.88], [6.76, 1.91, 35.34], [7.6, 4.42, 35.34], [7.6, 4.42, 32.79], [6.76, 1.91, 32.79], [6.75, 1.92, 30.22], [7.64, 4.39, 30.24], [7.83, 4.36, 27.63], [6.65, 1.92, 27.65], [4.25, 2.74, 42.93], [3.42, 0.23, 42.88], [3.42, 0.24, 40.43], [4.25, 2.74, 40.43], [4.25, 2.75, 37.88], [3.42, 0.24, 37.88], [3.42, 0.24, 35.34], [4.25, 2.75, 35.34], [4.25, 2.75, 32.79], [3.42, 0.24, 32.79], [3.38, 0.31, 30.29], [4.27, 2.81, 30.21], [4.28, 3.0, 27.64], [3.21, 0.15, 27.89]], "relaxed_positions_A": [[8.35, 0.0, 7.47], [2.09, 2.09, 7.59], [8.36, 0.0, 9.53], [2.09, 8.36, 9.54], [8.36, 2.09, 9.54], [2.09, 2.09, 11.54], [8.36, 0.01, 11.68], [2.09, 2.09, 14.15], [0.0, 0.0, 14.28], [2.09, 2.09, 16.26], [0.0, 2.09, 16.26], [2.09, 0.0, 16.26], [0.0, 0.0, 18.25], [2.09, 2.09, 18.38], [0.15, 0.01, 20.86], [2.11, 2.05, 20.99], [0.01, 0.05, 22.97], [2.13, 8.29, 23.07], [0.05, 2.14, 22.9], [2.02, 2.32, 24.97], [0.15, 0.23, 25.07], [8.35, 4.19, 7.47], [2.09, 6.28, 7.59], [8.36, 4.18, 9.53], [2.09, 4.18, 9.54], [8.36, 6.27, 9.54], [2.09, 6.27, 11.54], [8.36, 4.19, 11.68], [2.09, 6.27, 14.15], [0.0, 4.18, 14.28], [2.09, 6.27, 16.26], [0.0, 6.27, 16.26], [2.09, 4.18, 16.26], [0.0, 4.18, 18.25], [2.09, 6.27, 18.38], [-0.0, 4.28, 20.85], [2.12, 6.3, 21.0], [8.32, 4.21, 22.92], [2.05, 4.24, 23.05], [8.33, 6.31, 23.04], [1.75, 6.38, 24.96], [8.24, 4.21, 25.07], [4.17, 0.0, 7.47], [6.28, 2.09, 7.59], [4.18, 0.0, 9.53], [6.27, 8.36, 9.54], [4.18, 2.09, 9.54], [6.27, 2.09, 11.54], [4.18, 0.01, 11.68], [6.27, 2.09, 14.15], [4.18, 0.0, 14.28], [6.27, 2.09, 16.26], [4.18, 2.09, 16.26], [6.27, 0.0, 16.26], [4.18, 0.0, 18.25], [6.27, 2.09, 18.38], [4.2, 8.28, 20.88], [6.22, 2.08, 20.99], [4.21, 8.33, 23.07], [6.33, 0.07, 22.85], [4.11, 2.04, 22.94], [6.37, 2.02, 24.92], [4.62, 8.27, 25.08], [4.17, 4.19, 7.47], [6.28, 6.28, 7.59], [4.18, 4.18, 9.53], [6.27, 4.18, 9.54], [4.18, 6.27, 9.54], [6.27, 6.27, 11.54], [4.18, 4.19, 11.68], [6.27, 6.27, 14.15], [4.18, 4.18, 14.28], [6.27, 6.27, 16.26], [4.18, 6.27, 16.26], [6.27, 4.18, 16.26], [4.18, 4.18, 18.25], [6.27, 6.27, 18.38], [4.13, 4.14, 20.87], [6.24, 6.3, 21.0], [4.14, 4.14, 22.98], [6.24, 4.16, 22.92], [4.22, 6.22, 23.06], [6.06, 6.0, 25.02], [4.24, 3.91, 25.08], [0.9, 1.07, 42.93], [0.07, 6.92, 42.87], [0.07, 6.93, 40.42], [0.9, 1.07, 40.43], [0.9, 1.07, 37.88], [0.07, 6.93, 37.88], [0.07, 6.93, 35.33], [0.9, 1.07, 35.33], [0.9, 1.07, 32.79], [0.07, 6.93, 32.79], [0.03, 6.89, 30.24], [0.84, 1.03, 30.24], [0.78, 0.76, 27.68], [0.35, 6.7, 27.76], [2.58, 6.09, 42.93], [1.74, 3.57, 42.87], [1.74, 3.58, 40.42], [2.57, 6.09, 40.43], [2.58, 6.09, 37.88], [1.74, 3.58, 37.88], [1.74, 3.58, 35.33], [2.58, 6.09, 35.33], [2.58, 6.09, 32.79], [1.74, 3.58, 32.79], [1.74, 3.51, 30.24], [2.61, 6.05, 30.33], [2.69, 6.05, 28.0], [1.84, 3.5, 27.72], [5.92, 7.76, 42.93], [5.08, 5.24, 42.87], [5.09, 5.25, 40.42], [5.92, 7.76, 40.43], [5.92, 7.76, 37.88], [5.09, 5.25, 37.88], [5.09, 5.25, 35.33], [5.92, 7.76, 35.33], [5.92, 7.76, 32.79], [5.09, 5.25, 32.79], [5.18, 5.28, 30.26], [5.89, 7.81, 30.21], [5.56, 7.97, 27.67], [5.2, 5.43, 27.75], [7.59, 4.41, 42.93], [6.76, 1.9, 42.87], [6.76, 1.91, 40.42], [7.59, 4.41, 40.43], [7.6, 4.42, 37.88], [6.76, 1.91, 37.88], [6.76, 1.91, 35.33], [7.6, 4.42, 35.33], [7.6, 4.42, 32.79], [6.76, 1.91, 32.79], [6.74, 1.92, 30.22], [7.63, 4.39, 30.24], [7.84, 4.37, 27.62], [6.64, 1.92, 27.66], [4.25, 2.74, 42.93], [3.41, 0.23, 42.87], [3.42, 0.24, 40.42], [4.24, 2.74, 40.43], [4.25, 2.74, 37.88], [3.41, 0.23, 37.88], [3.41, 0.23, 35.33], [4.25, 2.74, 35.33], [4.25, 2.74, 32.79], [3.41, 0.23, 32.79], [3.37, 0.31, 30.29], [4.26, 2.81, 30.21], [4.28, 3.02, 27.64], [3.2, 0.14, 27.9]], "largest_force_eV_per_A": 0.043}, "run_times": ["structure search with the learned potential PET-MAD and D3 (154 atoms): 202 s on 16 vCPUs (AMD EPYC).", "r²SCAN+rVV10 potentials and edges of a bulk crystal in our DFT code, 2 runs (2 to 7 atoms): 6 to 8 s each on 16 vCPUs (AMD EPYC, Intel Xeon).", "HSE06 band edges of a bulk crystal in our DFT code, 2 runs (2 to 7 atoms): 6 to 9 s each on 16 vCPUs (AMD EPYC, Intel Xeon).", "r²SCAN+rVV10 relaxation of a slab in our DFT code, 3 runs (70 to 154 atoms): 36 to 108 s each on 16 vCPUs (AMD EPYC, Intel Xeon).", "r²SCAN+rVV10 single point of a slab in our DFT code, 3 runs (70 to 154 atoms): 30 to 207 s each on 16 vCPUs (AMD EPYC, Intel Xeon)."]}